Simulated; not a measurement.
{"film": "amorphous InGaZnO₄ of low density (4.75 g/cm³)", "defect": "an oxygen vacancy", "series": "Oxygen vacancies in amorphous InGaZnO₄ of low density (4.75 g/cm³), from site to site", "method": "Plane-wave PAW DFT in our DFT code, at the one k-point (¼, ¼, ¼) and at the film's own fixed lattice. r²SCAN found the structures, with the middle of a smooth cutoff at 330 eV in the searches and then at 540 eV. HSE06, DD-PBE0 and HISS are single points at those structures, at 510 eV. DD-PBE0 has 1/ε∞ = 0.337 of exact exchange, by the film's calculated ε∞, and HISS is a double range-separated hybrid. An even number of electrons was relaxed without spin, and then tested for a lower magnetic state in r²SCAN, but in the hybrids only at saddles with a narrow gap. \"HSE06, relaxed\" is no single point, but has each structure converged again in HSE06. At each charge DFT relaxed starting structures about the site, and for a full shell that stayed there a learned potential proposed more. The lowest form at the site was taken, which needn't be the lowest in the cell. Where hops were searched, it then settled, step by step, into any lower minimum that it reaches with its electrons kept, either over less than 0.2 eV or, if that minimum is no hop away, by a way no higher than its lowest hop. Values are for the settled form unless they say otherwise. A vacancy lies at that O site of the perfect film which is left over when all O are matched to those by the least movement, so it can move while trapped electrons stay on some of the same metals. An ionised one often settles at another site, and its main level then includes that move. Annealing, which wasn't done, would let an ionised one find lower sites and the glass close up further about it, and so raise its levels. A hop moves an O or H by over 1.5 Å to another site, or changes what an H is bonded to. It keeps any trapped electrons at every minimum and saddle on its way, and in r²SCAN has a barrier back of at least 0.15 eV. Its barrier is r²SCAN's highest saddle over the start, with no zero-point energy or correction for images. Where it has several, those within 0.1 eV of that one were tested too, and some lower ones, as where its prefactor is large. Its rate adds the waiting time over any of them that lengthens the wait by a quarter or more in some method. An untested one may still be the slowest. A rate is along that one way, and counts no time in any minimum but the start. A hop's end may fall further. A single hop may be undone, so these aren't the activation energies of diffusion. Climbing-image nudged elastic bands (NEBs) ran towards the likeliest neighbouring minima. A saddle was sought at each hump, and any that converged was relaxed down both sides, until saddles, or NEBs with no hump, joined the two ends, or a few rounds had run. The lowest hops found are given, with each sort of end in turn. Rates are from harmonic transition-state theory with quantum modes and no thermal expansion, times Skodje and Truhlar's tunnelling factor for a parabolic barrier. A prefactor is one saddle's rate divided by exp(−barrier/kT), so it includes the zero-point energy, which the barrier leaves out. Every method's rate has r²SCAN's prefactor, in which any other mode within 15 cm⁻¹ of zero counts as 15. The modes are the whole cell's, at the lower cutoff. Structures and charges are r²SCAN's. In, Ga and Zn count as bonded to O within 2.65, 2.35 and 2.5 Å, and to H within 2.45, 2.2 and 2.25. A bond to O is broken or made if it passes that by 0.15 Å on both sides. Coordinates are in Å from the O, the vacant site, the H or the middle of two H.", "film's_making": "The film is modelled by 8 cubic, periodic and stoichiometric cells of 168 atoms, with no surface and no hydrogen of their own. A learned potential cooled each from a melt, at 10 K/ps from 1,900 to 700 K, in a swollen box that it then released, which left it less dense, with wider voids. r²SCAN relaxed the cells to zero pressure, though a cube keeps a shear stress of about 1 GPa, and aged them: it put a vacancy (neutral, and +2) or a proton at each O, or a hydride beside each metal atom, relaxed, undid that and relaxed again, and kept any form that was over 0.04 eV lower with no O–O or metal–metal bond. A wider search can still find lower ones. A sputtered or ALD film isn't made so, and its structure may differ.", "known_errors": "At 34 sites r²SCAN's search was repeated with twice the effort and another seed. Of their 50 lowest barriers, 37 stayed within 0.05 eV. The rest moved by a median of 24%, and three several-fold, mostly as the defect began in another form. At the full cutoff and with opposite finite differences, 12 hops' r²SCAN prefactors moved by 0.08 of a decade (root mean square; 20%), but the harmonic approximation itself wasn't tested. Converged again in cells eight times as large, in r²SCAN at the lower cutoff, 61 barriers moved by 0.10 eV (root mean square; 12% of their mean), and most where the defect rearranges the film widely. Nine more had saddles whose filled level lay over r²SCAN's conduction edge or within 0.3 eV of it, and at least four of those ionised. Even with their electrons kept at the defect, the nine fell by 25% on average (17% in HSE06 at those structures), and two by over 75%. At the same structures, 31 r²SCAN barriers differed in VASP by 0.05 eV (root mean square; 6%). Against the RPA at the same structures, 36 barriers of defects with H were on average 12% lower in r²SCAN, and 7 to 8% in HSE06 and DD-PBE0, while HISS's scattered by 12%. For 24 of bare vacancies, the root mean square difference was 5% in HSE06 and DD-PBE0, 10% in r²SCAN and 14% in HISS. ", "lab_check": "We found no measured barrier or rate that is known to be this defect's, so these values are unchecked. Models of films' anneals and transistors' drift that were built on like calculations have missed their tests against measurements.", "cell": {"atoms": "In24 Ga24 Zn24 O96", "side_Å": 13.77, "film's_density_g/cm³": 4.75}, "site": "cell 5, site 103 (In3Ga), an O that was chosen at random, apart from its cell's others", "charges": [{"charge": "+2", "start": {"vacant_O_site_in_the_perfect_film": {"its_metals_(and_how_many_O_each_has)": "Ga at 1.92 Å (5 O), In at 2.09 Å (6 O), In at 2.22 Å (5 O), In at 2.41 Å (6 O)", "Bader_charge_e": -1.3, "electron's_potential_energy_over_the_mean_at_O_eV": -0.32}}, "search": "12 relaxations at neighbouring places, 36 NEBs and 32 saddles", "hops": [{"hop": "the vacancy moves", "saddles_on_the_way": 2, "film's_change": {"furthest_move": "O by 1.89 Å", "move_over_0.5_Å": "5 O, 1 In and 1 Zn", "bonds_broken": "5 In–O and 1 Zn–O", "bonds_made": "3 In–O and 2 Zn–O"}, "saddle": {"its_unstable_mode_moves_most": "O", "moving_O's_metals": "In at 2.03 Å (4 O), In at 2.06 Å (5 O)", "atoms_within_3.5_Å_of_the_moving_O_xyz": "O 0.00 0.00 0.00; In -0.41 1.87 0.66; In -0.28 -1.76 -1.03; O 1.74 -2.18 -0.41; Zn 2.58 0.52 -1.06; Ga 2.28 -1.42 1.41; O -2.47 1.55 0.91; O 2.97 0.21 0.72; O -2.26 -1.16 -1.72; In -2.05 -0.42 2.35; O -0.62 2.89 -1.16; O 1.04 2.64 1.81; In -0.01 1.85 -2.82; In -3.42 0.28 -0.59", "imaginary_wavenumber_cm⁻¹": 160}, "end": {"metals_about_the_emptied_site": "In3Zn"}, "end_over_the_start_eV": {"r²SCAN": 0.29, "HSE06": 0.43, "DD-PBE0": 0.5, "HISS": 0.52}, "barrier_eV": {"r²SCAN": 0.97, "HSE06": 1.11, "DD-PBE0": 1.18, "HISS": 1.23}, "barrier's_range_across_methods": {"eV": 0.26, "percent_of_their_mean": 23}, "zero-point_change_eV": -0.06, "rates": {"100 °C": {"prefactor_THz": 310.0, "log10_of_the_rate_per_second": {"r²SCAN": 1.4, "HSE06": -0.5, "DD-PBE0": -1.4, "HISS": -2.1}, "range_in_decades": 3.5}, "250 °C": {"prefactor_THz": 260.0, "log10_of_the_rate_per_second": {"r²SCAN": 5.1, "HSE06": 3.7, "DD-PBE0": 3.0, "HISS": 2.6}, "range_in_decades": 2.5}, "400 °C": {"prefactor_THz": 240.0, "log10_of_the_rate_per_second": {"r²SCAN": 7.1, "HSE06": 6.1, "DD-PBE0": 5.5, "HISS": 5.2}, "range_in_decades": 2.0}}}, {"hop": "the vacancy moves", "saddles_on_the_way": 2, "film's_change": {"furthest_move": "O by 2.93 Å", "move_over_0.5_Å": "12 O, 2 In, 3 Zn and 2 Ga", "bonds_broken": "6 In–O, 2 Ga–O and 2 Zn–O", "bonds_made": "7 In–O, 1 Ga–O and 4 Zn–O"}, "saddle": {"its_unstable_mode_moves_most": "O", "moving_O's_metals": "In at 1.95 Å (4 O), In at 2.07 Å (5 O)", "atoms_within_3.5_Å_of_the_moving_O_xyz": "O 0.00 0.00 0.00; In 0.36 0.32 1.88; In -0.67 1.45 -1.31; O 0.43 -0.14 -2.49; Ga -0.47 -1.73 -1.90; O 1.27 -2.25 -0.94; O 0.16 2.93 0.01; O 0.74 -1.89 2.13; In 2.37 -0.67 -1.75; Ga -0.32 -2.91 0.97; O -2.32 2.07 -0.08; O -1.33 -2.77 -0.56", "imaginary_wavenumber_cm⁻¹": 96}, "end": {"metals_about_the_emptied_site": "In2Ga"}, "end_over_the_start_eV": {"r²SCAN": -0.81, "HSE06": -0.66, "DD-PBE0": -0.69, "HISS": -0.71}, "barrier_eV": {"r²SCAN": 1.0, "HSE06": 1.1, "DD-PBE0": 1.15, "HISS": 1.22}, "barrier's_range_across_methods": {"eV": 0.22, "percent_of_their_mean": 19}, "zero-point_change_eV": -0.05, "rates": {"100 °C": {"prefactor_THz": 31.0, "log10_of_the_rate_per_second": {"r²SCAN": -0.1, "HSE06": -1.4, "DD-PBE0": -2.0, "HISS": -3.0}, "range_in_decades": 2.9}, "250 °C": {"prefactor_THz": 26.0, "log10_of_the_rate_per_second": {"r²SCAN": 3.8, "HSE06": 2.8, "DD-PBE0": 2.3, "HISS": 1.7}, "range_in_decades": 2.1}, "400 °C": {"prefactor_THz": 25.0, "log10_of_the_rate_per_second": {"r²SCAN": 5.9, "HSE06": 5.1, "DD-PBE0": 4.8, "HISS": 4.3}, "range_in_decades": 1.6}}}, {"hop": "the vacancy moves", "saddles_on_the_way": 3, "at_the_highest": "a rearrangement on the way", "film's_change": {"furthest_move": "O by 3.20 Å", "move_over_0.5_Å": "13 O, 2 Ga, 6 Zn and 5 In", "bonds_broken": "9 In–O, 1 Ga–O and 3 Zn–O", "bonds_made": "5 In–O, 2 Ga–O and 4 Zn–O"}, "saddle": {"its_unstable_mode_moves_most": "O", "moving_O's_metals": "In at 2.07 Å (5 O), In at 2.09 Å (5 O)", "atoms_within_3.5_Å_of_the_moving_O_xyz": "O 0.00 0.00 0.00; In -1.46 -1.17 -0.89; In -0.26 -0.85 1.90; Ga -1.73 1.65 0.69; O -2.66 0.66 -0.58; O -1.47 -2.26 0.85; O -1.67 0.70 2.29; O -1.14 0.11 -2.85; O -0.38 2.79 1.32; O 2.37 0.99 -1.87; In 0.94 0.25 -3.04; Zn 3.29 0.00 -0.53; O 1.94 -1.17 2.55", "imaginary_wavenumber_cm⁻¹": 126}, "end": {"metals_about_the_emptied_site": "In2Ga"}, "end_over_the_start_eV": {"r²SCAN": 0.13, "HSE06": 0.04, "DD-PBE0": 0.12, "HISS": 0.11}, "barrier_eV": {"r²SCAN": 1.07, "HSE06": 0.88, "DD-PBE0": 1.01, "HISS": 1.0}, "barrier's_range_across_methods": {"eV": 0.19, "percent_of_their_mean": 19}, "zero-point_change_eV": -0.06, "rates": {"100 °C": {"prefactor_THz": 3500.0, "log10_of_the_rate_per_second": {"r²SCAN": 1.0, "HSE06": 3.6, "DD-PBE0": 1.9, "HISS": 2.1}, "range_in_decades": 2.6}, "250 °C": {"prefactor_THz": 3200.0, "log10_of_the_rate_per_second": {"r²SCAN": 5.2, "HSE06": 7.0, "DD-PBE0": 5.8, "HISS": 5.9}, "range_in_decades": 1.8}, "400 °C": {"prefactor_THz": 3100.0, "log10_of_the_rate_per_second": {"r²SCAN": 7.4, "HSE06": 8.9, "DD-PBE0": 7.9, "HISS": 8.0}, "range_in_decades": 1.4}}, "notes": ["Its prefactor is unusually large, as the modes are much softer at the saddle. The harmonic rate may be too high, or another of its saddles may limit it."]}], "notes": ["At the start, relaxing in HSE06 led to another structure, with a move of 1.0 Å, so that has no value."]}, {"charge": "0", "start": {"vacant_O_site_in_the_perfect_film": {"its_metals_(and_how_many_O_each_has)": "Ga at 1.92 Å (5 O), In at 2.09 Å (6 O), In at 2.22 Å (5 O), In at 2.41 Å (6 O)", "Bader_charge_e": -1.3, "electron's_potential_energy_over_the_mean_at_O_eV": -0.32}, "trapped_electrons": {"of_the_highest_filled_level": "In with 3 O has 30% (and gains 0.89 e), In with 4 O has 8% (and gains 0.23 e)", "closest_of_those_metals": "In–In at 3.05 Å, against 3.28 in the perfect film"}}, "search": "13 relaxations at neighbouring places, 12 NEBs and 10 saddles", "ionising": "It can give electrons to the conduction band. In r²SCAN the lowest such way found has its top 0.98 eV over the start. That is only an upper bound, and has no rate, since the band lies well over its true edge at this k-point. That way is lower than any hop that was found at this charge, so in r²SCAN it would probably ionise first.", "hops": [{"hop": "the vacancy moves", "saddles_on_the_way": 1, "film's_change": {"furthest_move": "O by 2.28 Å", "move_over_0.5_Å": "2 O, 1 Ga and 1 In", "bonds_broken": "2 In–O, 1 Ga–O and 2 Zn–O", "bonds_made": "2 In–O, 1 Ga–O and 1 Zn–O"}, "saddle": {"its_unstable_mode_moves_most": "O", "moving_O's_metals": "Ga at 2.01 Å (4 O), In at 2.13 Å (4 O), In at 2.19 Å (5 O)", "atoms_within_3.5_Å_of_the_moving_O_xyz": "O 0.00 0.00 0.00; Ga 1.30 -0.74 1.35; In -0.76 1.92 0.54; In -0.48 -1.70 -1.28; Zn 2.30 0.45 -1.25; O 1.51 -2.09 -0.82; O 2.66 0.26 0.57; In -1.80 -0.71 2.09; O -2.45 -0.99 -1.81; O 0.70 2.84 1.57; O -0.79 3.00 -1.28; O 1.04 -2.59 1.87; O 1.36 0.04 3.12; O -2.81 1.89 0.55", "imaginary_wavenumber_cm⁻¹": 170}, "end": {"trapped_electrons": {"of_the_highest_filled_level": "In with 4 O has 19% (and gains 0.61 e), In with 5 O has 11% (and gains 0.32 e)", "closest_of_those_metals": "In–In at 3.42 Å, against 3.93 in the perfect film"}, "metals_about_the_emptied_site": "In3Zn"}, "end_over_the_start_eV": {"r²SCAN": 0.3, "HSE06": 0.32, "DD-PBE0": 0.38, "HISS": 0.43, "HSE06, relaxed": 0.31}, "barrier_eV": {"r²SCAN": 1.43, "HSE06": 1.43, "DD-PBE0": 1.56, "HISS": 1.59, "HSE06, relaxed": 1.46}, "barrier's_range_across_methods": {"eV": 0.16, "percent_of_their_mean": 11}, "zero-point_change_eV": -0.01, "rates": {"100 °C": {"prefactor_THz": 160.0, "log10_of_the_rate_per_second": {"HSE06": -5.2, "DD-PBE0": -6.9, "HISS": -7.3, "HSE06, relaxed": -5.5}, "range_in_decades": 2.1}, "250 °C": {"prefactor_THz": 170.0, "log10_of_the_rate_per_second": {"HSE06": 0.4, "DD-PBE0": -0.8, "HISS": -1.1, "HSE06, relaxed": 0.2}, "range_in_decades": 1.5}, "400 °C": {"prefactor_THz": 180.0, "log10_of_the_rate_per_second": {"HSE06": 3.5, "DD-PBE0": 2.6, "HISS": 2.3, "HSE06, relaxed": 3.4}, "range_in_decades": 1.2}}, "notes": ["At the saddle, in r²SCAN, the highest filled level lies over the conduction edge or within 0.3 eV of it, so in a larger cell the band may take its electrons."]}]}], "note_on_the_runs": "A run of rough relaxations has up to four, with the time of all and the steps of the longest.", "run_times": ["rough r²SCAN relaxations of a search, in our DFT code, 7 runs (167 atoms): 97 to 496 s each on 8 vCPUs (AMD EPYC).", "rough r²SCAN bands, with their saddles and descents, in our DFT code, 48 runs (167 atoms): 110 to 1,306 s each on 8 vCPUs (AMD EPYC).", "r²SCAN saddle search and single point, in our DFT code, 5 runs (167 atoms): 358 to 700 s each on 8 vCPUs (AMD EPYC).", "single points in HSE06, DD-PBE0, HISS, with the search for lower states, in our DFT code, 8 runs (167 atoms): 41 to 133 s each on one H200.", "HSE06 saddle search and single point, in our DFT code, 4 runs (167 atoms): 32 to 42 s each on one H200.", "r²SCAN relaxation and single point, in our DFT code, 4 runs (167 atoms): 260 to 336 s each on 8 vCPUs (AMD EPYC).", "HSE06 relaxation and single point, in our DFT code, 4 runs (167 atoms): 26 to 31 s each on one H200.", "the whole cell's rough r²SCAN force constants, by finite differences, in our DFT code, 6 runs (167 atoms): 192 to 220 s each on one H200.", "the whole cell's rough r²SCAN force constants, by finite differences, in our DFT code (167 atoms): 207 s on one H100.", "single points in r²SCAN, HSE06, DD-PBE0, HISS, with the search for lower states, in our DFT code, 2 runs (167 atoms): 47 to 52 s each on one H100."]}